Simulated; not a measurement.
{"material": "P6/mmm TaB₂(0001) on P-4m2 Si₃Ge(112) [diamond structure (110)]", "family": "metals on semiconductors and insulators", "design": {"substrate": "Si3Ge", "film": "TaB2", "fit": 1}, "method": "One abrupt interface between two stoichiometric slabs in vacuum, at 0 K, with the film strained to the substrate. Indices are on the axes of each space group's standard setting. Each crystal was relaxed beforehand in r²SCAN+rVV10 in VASP. The learned potential PET-MAD ranked its faces and endings, and with D3 chose the arrangement, and but for magnetic metals and some other magnets set the film's thinning and inner displacements and each slab's far face, which DFT holds as they are. r²SCAN+rVV10 in our DFT code (PAW, 480 eV, dipole correction) relaxed up to 6 Å on each side of the interface, and the same atoms of each slab alone, for up to three pairs of endings. The values are those of the pair with the highest work of separation less the cost of its two cuts, which is the potential's less what the bare slabs gain in DFT. Band edges are those of the unstrained bulk crystals in HSE06, plus any spin–orbit shift from r²SCAN in VASP, lined up by the atoms' potentials in each slab's middle, and followed to the interface along any field there.", "check_against_measurements": {"summary": "The barriers were compared with published measurements on 249 pairs, whatever face was measured and with a pair's two barriers related by its measured gap, and were 0.45 eV off for electrons and 0.53 for holes (root mean square), with the largest misses on wide gaps. Their differences between two substrates under one metal beat predicting none, though for electrons only narrowly without the gaps of over 5 eV, but those between two metals on one substrate didn't: they were 0.44 eV off against 0.38, though 70% of those measured at 0.2 eV or more had the right sign. The works were compared with those of 62 pairs, mostly from liquid drops on ceramics or glass and then raised by 28% (the median by which the solid metals' calculated surface energies exceed their liquids' measured surface tensions), and were 0.76 J/m² too high on average, most of all on nitrides, SiC and diamond, and their differences were worse than predicting none (1.04 against 0.54 J/m²). The dipole is unchecked. Where two metals' barriers were calculated to differ by 0.65 eV or more, the measured difference was typically a third of that, so a ranking of metals is the calculation's, and may not hold in real contacts. The 25 electron barriers that were calculated at 0.6 eV or less, with 1.5 eV or more for holes, were 0.5 eV too low on average. About a fifth of the library was added after this comparison: most of its magnets, ordered alloys and semimetals, every crystal of over 24 atoms, and those with Pr, Nd or a noble gas. Eleven electron barriers with those metals, seven of them Cr's, were then 0.77 eV off, or 0.43 without Cr on BN, which was 2.2 eV too low. Three more were stopped unfinished.", "properties": {"electron barrier": {"bar": "missed, with an error in a change of substrate of 0.63 eV, against a bar of 0.40 and 1.31 for predicting no change", "least_change_taken_as_resolved": "0.65 eV"}, "hole barrier": {"bar": "missed, with an error in a change of substrate of 0.80 eV, against a bar of 0.40 and 1.71 for predicting no change", "least_change_taken_as_resolved": "0.8 eV"}}, "failed": {"a barrier's change between two metals on one substrate": "an error of 0.44 eV, against a bar of 0.40 and 0.38 for predicting no change", "work of separation": "an error in a change of 1.04 J/m², against a bar of 0.45 and 0.54 for predicting no change"}}, "known_limit": "Against measurements of liquid metals on crystals with a gap, this method's works of separation did worse than predicting no change. They are those of ideal, clean faces, and can be many times the measured ones, above all on diamond, SiC and nitrides.", "warnings": ["Si₃Ge is a small ordered cell, which stands for a crystal whose mixed atoms are usually disordered. Its gap and band edges may differ from a random one's by a few tenths of an eV.", "Nothing tests how far the two crystals would react in time, or whether this interface could be grown. Other faces, endings or oxygen contents can give very different values."], "caution": "Some of these results are doubtful; see the notes after them.", "substrate": {"formula": "Si3Ge", "space_group": "P-4m2", "lattice_lengths_A": [3.868, 3.868, 5.496], "face": "(112)", "cells_in_the_ending": 1, "outer_planes_before_relaxing": "Si₃Ge, Si₃Ge at 2.0 Å", "on_the_relaxed_bare_face": "each element's outermost atom lies at a depth of 0.0 Å for Ge and 0.3 Å for Si", "hse06_gap_eV": 0.82, "r2scan_rvv10_gap_without_spin_orbit_coupling_eV": 0.47, "spin_orbit_coupling_included": true, "bare_ionisation_energy_eV": 5.24, "bare_electron_affinity_eV": 4.42}, "film": {"formula": "TaB2", "space_group": "P6/mmm", "lattice_lengths_A": [3.082, 3.082, 3.31], "face": "(0001)", "cells_in_the_ending": 1, "outer_planes_before_relaxing": "Ta, B₂ at 1.7 Å", "on_the_relaxed_bare_face": "each element's outermost atom lies at a depth of 0.0 Å for Ta and 1.5 Å for B", "note": "The lattice lengths are the unstrained crystal's, and the bare levels the strained film's.", "bare_work_function_eV": 4.9}, "fit": "10 cells of TaB₂(0001) on 2 of Si₃Ge(112), with [1-100] along [1-10], in 84.8 Å² and 224 atoms; the film is strained by +2.5% and +0.6% in the plane and −0.9% along its normal", "values": {"electron_barrier_eV": 0.3, "hole_barrier_eV": 0.52, "work_of_separation_J_per_m2": 4.06, "shortest_distance_across_A": 2.53, "interface_dipole_eV": 0.18}, "standard_errors": {}, "definitions": {"electron_barrier_eV": "The substrate's conduction edge less the Fermi level.", "hole_barrier_eV": "The Fermi level less the substrate's valence edge.", "work_of_separation_J_per_m2": "The energy to part the interface into two relaxed slabs, with the film still strained.", "shortest_distance_across_A": "The shortest distance between an atom of the substrate and one of the film.", "interface_dipole_eV": "How far joining raises the film's levels against the substrate's, from where a common vacuum level puts them."}, "search": ["the learned potential PET-MAD, with D3's dispersion, relaxed 32 placings of 2 pairs of endings, and has a work of separation of 4.10 J/m² for this one", "Si₃Ge ends, before relaxing and in one cell of its face, in Si₃Ge, Si₃Ge at 2.0 Å", "TaB₂ ends, before relaxing and in one cell of its face, in Ta, B₂ at 1.7 Å", "Si₃Ge's indices are on its ordered cell's axes, and its (112) is the (110) face of its parent diamond structure", "the far face of Si₃Ge, away from the interface, is capped with hydrogen, which the count of atoms includes"], "other_endings": [], "bonding": "shortest distance across 2.53 Å (Ta–Si, the film's atom first); contacts within 1.17 times their covalent radii and 0.7 Å of both atoms' shortest: Ta–Si 21.2 per nm² at 2.53–2.83 Å, Ta–Ge 7.1 per nm² at 2.54–3.21 Å", "structure": {"cell_A": [[5.47, 0.0, 0.0], [0.0, 15.509, 0.0], [0.0, 0.0, 50.4]], "symbols": "Si Ge Si Si Si Ge Si Si Si Ge Si Si Si Ge Si Si Si Ge Si Si Si Ge Si Si Si Ge Si Si Si Ge Si Si Si Ge Si Si Si Ge Si Si Si Ge Si Si Si Ge Si Si H H H H Si Ge Si Si Si Ge Si Si Si Ge Si Si Si Ge Si Si Si Ge Si Si Si Ge Si Si Si Ge Si Si Si Ge Si Si Si Ge Si Si Si Ge Si Si Si Ge Si Si Si Ge Si Si H H H H B B Ta B B Ta B B Ta B B Ta B B Ta B B Ta B B Ta B B Ta B B Ta B B Ta B B Ta B B Ta B B Ta B B Ta B B Ta B B Ta B B Ta B B Ta B B Ta B B Ta B B Ta B B Ta B B Ta B B Ta B B Ta B B Ta B B Ta B B Ta B B Ta B B Ta B B Ta B B Ta B B Ta B B Ta B B Ta B B Ta B B Ta B B Ta B B Ta B B Ta", "substrate_atoms": 104, "positions_from_the_learned_potential_A": [[1.41, 3.8, 8.43], [2.72, 5.78, 8.45], [2.72, 1.87, 8.46], [1.35, 7.72, 8.47], [4.11, 1.85, 10.35], [0.01, 3.82, 10.36], [5.47, 7.69, 10.38], [4.1, 5.77, 10.39], [1.37, 7.66, 12.28], [2.73, 1.87, 12.3], [2.74, 5.75, 12.31], [1.37, 3.84, 12.33], [4.1, 5.72, 14.22], [0.0, 7.68, 14.24], [0.0, 3.8, 14.24], [4.1, 1.89, 14.26], [1.37, 3.79, 16.16], [2.74, 5.75, 16.18], [2.74, 1.88, 16.18], [1.37, 7.71, 16.2], [4.1, 1.86, 18.1], [0.0, 3.82, 18.12], [0.0, 7.7, 18.12], [4.1, 5.78, 18.14], [1.37, 7.69, 20.04], [2.74, 1.89, 20.06], [2.74, 5.77, 20.06], [1.37, 3.85, 20.08], [4.1, 5.76, 21.98], [0.0, 7.72, 21.99], [0.0, 3.84, 21.99], [4.1, 1.92, 22.01], [1.37, 3.83, 23.91], [2.74, 5.79, 23.93], [2.74, 1.91, 23.93], [1.37, 7.75, 23.95], [4.06, 1.87, 25.88], [5.35, 3.85, 25.8], [5.45, 7.72, 25.87], [4.04, 5.81, 25.92], [1.37, 7.74, 27.76], [2.57, 1.97, 27.78], [2.55, 5.74, 27.75], [1.11, 3.87, 27.78], [3.23, 5.22, 29.9], [0.79, 14.82, 29.9], [5.43, 3.91, 29.89], [3.26, 2.59, 29.95], [0.53, 3.8, 7.22], [3.62, 5.8, 7.21], [3.58, 1.84, 7.24], [0.48, 7.72, 7.25], [1.41, 11.55, 8.43], [2.72, 13.53, 8.45], [2.72, 9.62, 8.46], [1.35, 15.47, 8.47], [4.11, 9.61, 10.35], [0.01, 11.57, 10.36], [5.47, 15.44, 10.38], [4.1, 13.53, 10.39], [1.37, 15.42, 12.28], [2.73, 9.63, 12.3], [2.74, 13.5, 12.31], [1.37, 11.59, 12.33], [4.1, 13.48, 14.22], [0.0, 15.44, 14.24], [0.0, 11.56, 14.24], [4.1, 9.64, 14.26], [1.37, 11.55, 16.16], [2.74, 13.51, 16.18], [2.74, 9.63, 16.18], [1.37, 15.46, 16.2], [4.1, 9.62, 18.1], [0.0, 11.58, 18.12], [5.47, 15.45, 18.12], [4.1, 13.54, 18.14], [1.37, 15.44, 20.04], [2.74, 9.65, 20.06], [2.74, 13.52, 20.06], [1.37, 11.61, 20.08], [4.1, 13.51, 21.98], [0.0, 15.47, 21.99], [0.0, 11.6, 21.99], [4.1, 9.68, 22.01], [1.37, 11.58, 23.91], [2.74, 13.54, 23.93], [2.74, 9.67, 23.93], [1.37, 15.5, 23.95], [4.14, 9.64, 25.83], [0.05, 11.59, 25.88], [0.03, 15.49, 25.89], [4.21, 13.56, 25.82], [1.5, 15.37, 27.74], [2.83, 9.67, 27.81], [2.96, 13.52, 27.75], [1.54, 11.66, 27.74], [4.05, 13.4, 29.88], [0.48, 7.78, 29.93], [0.79, 12.05, 29.88], [3.79, 9.87, 29.99], [0.53, 11.55, 7.22], [3.62, 13.56, 7.21], [3.58, 9.59, 7.24], [0.48, 15.48, 7.25], [1.09, 8.62, 43.19], [0.19, 10.17, 43.19], [4.74, 8.62, 41.58], [1.09, 8.62, 39.97], [0.19, 10.17, 39.97], [4.74, 8.62, 38.35], [1.09, 8.62, 36.71], [0.19, 10.17, 36.71], [4.74, 8.62, 35.08], [1.1, 8.61, 33.45], [0.17, 10.17, 33.43], [4.72, 8.61, 31.98], [1.09, 11.72, 43.19], [0.19, 13.27, 43.19], [4.74, 11.72, 41.58], [1.09, 11.72, 39.97], [0.19, 13.27, 39.97], [4.74, 11.72, 38.35], [1.09, 11.72, 36.71], [0.19, 13.27, 36.71], [4.73, 11.72, 35.06], [1.07, 11.72, 33.41], [0.17, 13.27, 33.41], [4.68, 11.69, 31.85], [3.83, 10.17, 43.19], [2.92, 11.72, 43.19], [2.01, 10.17, 41.58], [3.83, 10.17, 39.97], [2.92, 11.72, 39.97], [2.01, 10.17, 38.35], [3.83, 10.17, 36.71], [2.92, 11.72, 36.71], [1.99, 10.18, 35.06], [3.8, 10.17, 33.45], [2.89, 11.72, 33.41], [1.97, 10.16, 31.87], [1.09, 14.82, 43.19], [0.19, 0.86, 43.19], [4.74, 14.82, 41.58], [1.09, 14.82, 39.97], [0.19, 0.87, 39.97], [4.74, 14.82, 38.35], [1.09, 14.82, 36.71], [0.19, 0.87, 36.71], [4.74, 14.82, 35.08], [1.09, 14.82, 33.44], [0.2, 0.86, 33.47], [4.7, 14.85, 31.97], [3.83, 13.27, 43.19], [2.92, 14.82, 43.19], [2.01, 13.27, 41.58], [3.83, 13.27, 39.97], [2.92, 14.82, 39.97], [2.01, 13.27, 38.35], [3.83, 13.27, 36.71], [2.92, 14.82, 36.71], [1.99, 13.27, 35.06], [3.81, 13.27, 33.45], [2.9, 14.83, 33.45], [2.02, 13.3, 31.85], [1.09, 2.41, 43.19], [0.19, 3.96, 43.19], [4.74, 2.41, 41.58], [1.09, 2.42, 39.97], [0.19, 3.97, 39.97], [4.74, 2.42, 38.35], [1.09, 2.42, 36.71], [0.19, 3.97, 36.71], [4.75, 2.42, 35.08], [1.11, 2.42, 33.46], [0.2, 3.97, 33.46], [4.78, 2.4, 31.96], [3.83, 0.86, 43.19], [2.92, 2.41, 43.19], [2.01, 0.86, 41.58], [3.83, 0.86, 39.97], [2.92, 2.42, 39.97], [2.01, 0.87, 38.35], [3.83, 0.87, 36.71], [2.92, 2.42, 36.71], [2.01, 0.86, 35.08], [3.82, 0.87, 33.47], [2.93, 2.42, 33.46], [2.02, 0.89, 31.92], [1.09, 5.52, 43.19], [0.19, 7.07, 43.19], [4.74, 5.51, 41.58], [1.09, 5.52, 39.97], [0.19, 7.07, 39.97], [4.74, 5.52, 38.35], [1.09, 5.52, 36.71], [0.19, 7.07, 36.71], [4.75, 5.51, 35.08], [1.12, 5.52, 33.44], [0.21, 7.07, 33.46], [4.8, 5.54, 31.9], [3.83, 3.97, 43.19], [2.92, 5.51, 43.19], [2.01, 3.96, 41.58], [3.83, 3.97, 39.97], [2.92, 5.52, 39.97], [2.01, 3.97, 38.35], [3.83, 3.97, 36.71], [2.92, 5.52, 36.71], [2.02, 3.97, 35.07], [3.85, 3.97, 33.43], [2.95, 5.51, 33.45], [1.99, 3.95, 31.86], [3.83, 7.07, 43.19], [2.92, 8.62, 43.19], [2.01, 7.07, 41.58], [3.83, 7.07, 39.97], [2.92, 8.62, 39.97], [2.01, 7.07, 38.35], [3.83, 7.07, 36.71], [2.92, 8.62, 36.71], [2.01, 7.06, 35.07], [3.84, 7.06, 33.47], [2.9, 8.62, 33.45], [2.06, 7.04, 31.93]], "relaxed_positions_A": [[1.41, 3.8, 8.43], [2.72, 5.78, 8.45], [2.72, 1.87, 8.46], [1.35, 7.72, 8.47], [4.11, 1.85, 10.35], [0.01, 3.82, 10.36], [5.47, 7.69, 10.38], [4.1, 5.77, 10.39], [1.37, 7.66, 12.28], [2.73, 1.87, 12.3], [2.74, 5.75, 12.31], [1.37, 3.84, 12.33], [4.1, 5.72, 14.22], [0.0, 7.68, 14.24], [0.0, 3.8, 14.24], [4.1, 1.89, 14.26], [1.37, 3.79, 16.16], [2.74, 5.75, 16.18], [2.74, 1.88, 16.18], [1.37, 7.71, 16.2], [4.1, 1.86, 18.1], [0.0, 3.82, 18.12], [0.0, 7.7, 18.12], [4.1, 5.78, 18.14], [1.37, 7.69, 20.04], [2.74, 1.89, 20.06], [2.74, 5.77, 20.06], [1.37, 3.85, 20.08], [4.1, 5.76, 21.98], [0.0, 7.72, 21.99], [0.0, 3.84, 21.99], [4.1, 1.92, 22.01], [1.37, 3.83, 23.91], [2.74, 5.79, 23.93], [2.74, 1.91, 23.93], [1.37, 7.75, 23.95], [4.06, 1.89, 25.87], [5.38, 3.85, 25.81], [5.46, 7.72, 25.87], [4.05, 5.8, 25.92], [1.41, 7.76, 27.75], [2.59, 1.97, 27.77], [2.58, 5.73, 27.78], [1.11, 3.87, 27.82], [3.17, 5.36, 30.01], [0.72, 15.23, 29.98], [5.44, 3.87, 29.96], [3.18, 2.37, 30.03], [0.53, 3.8, 7.22], [3.62, 5.8, 7.21], [3.58, 1.84, 7.24], [0.48, 7.72, 7.25], [1.41, 11.55, 8.43], [2.72, 13.53, 8.45], [2.72, 9.62, 8.46], [1.35, 15.47, 8.47], [4.11, 9.61, 10.35], [0.01, 11.57, 10.36], [5.47, 15.44, 10.38], [4.1, 13.53, 10.39], [1.37, 15.42, 12.28], [2.73, 9.63, 12.3], [2.74, 13.5, 12.31], [1.37, 11.59, 12.33], [4.1, 13.48, 14.22], [0.0, 15.44, 14.24], [0.0, 11.56, 14.24], [4.1, 9.64, 14.26], [1.37, 11.55, 16.16], [2.74, 13.51, 16.18], [2.74, 9.63, 16.18], [1.37, 15.46, 16.2], [4.1, 9.62, 18.1], [0.0, 11.58, 18.12], [5.47, 15.45, 18.12], [4.1, 13.54, 18.14], [1.37, 15.44, 20.04], [2.74, 9.65, 20.06], [2.74, 13.52, 20.06], [1.37, 11.61, 20.08], [4.1, 13.51, 21.98], [0.0, 15.47, 21.99], [0.0, 11.6, 21.99], [4.1, 9.68, 22.01], [1.37, 11.58, 23.91], [2.74, 13.54, 23.93], [2.74, 9.67, 23.93], [1.37, 15.5, 23.95], [4.16, 9.65, 25.81], [0.04, 11.6, 25.88], [0.0, 15.49, 25.88], [4.17, 13.55, 25.85], [1.43, 15.39, 27.75], [2.88, 9.68, 27.78], [2.89, 13.52, 27.78], [1.51, 11.63, 27.76], [3.72, 13.38, 30.01], [0.65, 7.91, 29.98], [1.01, 11.63, 30.03], [3.71, 9.88, 30.03], [0.53, 11.55, 7.22], [3.62, 13.56, 7.21], [3.58, 9.59, 7.24], [0.48, 15.48, 7.25], [1.08, 8.53, 43.26], [0.18, 10.08, 43.26], [4.73, 8.53, 41.65], [1.08, 8.53, 40.04], [0.18, 10.08, 40.04], [4.73, 8.53, 38.41], [1.08, 8.53, 36.77], [0.18, 10.08, 36.78], [4.73, 8.54, 35.16], [1.08, 8.53, 33.51], [0.15, 10.09, 33.47], [4.71, 8.53, 32.0], [1.08, 11.63, 43.26], [0.18, 13.18, 43.26], [4.73, 11.63, 41.65], [1.08, 11.63, 40.04], [0.18, 13.19, 40.04], [4.73, 11.63, 38.41], [1.08, 11.64, 36.77], [0.18, 13.19, 36.78], [4.72, 11.64, 35.16], [1.05, 11.64, 33.49], [0.15, 13.18, 33.47], [4.69, 11.63, 31.88], [3.82, 10.08, 43.26], [2.91, 11.63, 43.26], [2.0, 10.08, 41.65], [3.82, 10.08, 40.04], [2.91, 11.63, 40.04], [2.0, 10.08, 38.41], [3.82, 10.08, 36.77], [2.91, 11.63, 36.78], [1.99, 10.09, 35.15], [3.79, 10.09, 33.51], [2.88, 11.64, 33.46], [1.97, 10.07, 31.94], [1.08, 14.74, 43.26], [0.18, 0.78, 43.26], [4.73, 14.73, 41.65], [1.08, 14.74, 40.04], [0.18, 0.78, 40.04], [4.73, 14.74, 38.41], [1.08, 14.74, 36.77], [0.18, 0.78, 36.78], [4.73, 14.73, 35.16], [1.07, 14.74, 33.51], [0.19, 0.78, 33.51], [4.71, 14.74, 31.99], [3.82, 13.18, 43.26], [2.91, 14.73, 43.26], [2.0, 13.18, 41.65], [3.82, 13.19, 40.04], [2.91, 14.74, 40.04], [2.0, 13.19, 38.41], [3.82, 13.19, 36.77], [2.91, 14.74, 36.78], [1.99, 13.18, 35.15], [3.78, 13.18, 33.5], [2.89, 14.74, 33.49], [1.97, 13.21, 31.93], [1.08, 2.33, 43.26], [0.18, 3.88, 43.26], [4.73, 2.33, 41.65], [1.08, 2.33, 40.04], [0.18, 3.88, 40.04], [4.73, 2.33, 38.41], [1.08, 2.33, 36.77], [0.18, 3.88, 36.78], [4.75, 2.33, 35.17], [1.11, 2.33, 33.5], [0.21, 3.88, 33.53], [4.76, 2.34, 32.0], [3.82, 0.78, 43.26], [2.91, 2.33, 43.26], [2.0, 0.77, 41.65], [3.82, 0.78, 40.04], [2.91, 2.33, 40.04], [2.0, 0.78, 38.41], [3.82, 0.78, 36.77], [2.91, 2.33, 36.78], [2.0, 0.78, 35.16], [3.83, 0.78, 33.51], [2.94, 2.34, 33.52], [2.02, 0.82, 31.96], [1.08, 5.43, 43.26], [0.18, 6.98, 43.26], [4.73, 5.43, 41.65], [1.08, 5.43, 40.04], [0.18, 6.98, 40.04], [4.73, 5.43, 38.41], [1.08, 5.43, 36.77], [0.18, 6.98, 36.78], [4.75, 5.43, 35.17], [1.11, 5.43, 33.5], [0.19, 6.98, 33.51], [4.76, 5.42, 31.99], [3.82, 3.88, 43.26], [2.91, 5.43, 43.26], [2.0, 3.88, 41.65], [3.82, 3.88, 40.04], [2.91, 5.43, 40.04], [2.0, 3.88, 38.41], [3.82, 3.88, 36.77], [2.91, 5.43, 36.78], [2.01, 3.88, 35.16], [3.84, 3.88, 33.51], [2.94, 5.42, 33.52], [2.01, 3.88, 31.91], [3.82, 6.98, 43.26], [2.91, 8.53, 43.26], [2.0, 6.98, 41.65], [3.82, 6.98, 40.04], [2.91, 8.53, 40.04], [2.0, 6.98, 38.41], [3.82, 6.98, 36.77], [2.91, 8.53, 36.78], [2.0, 6.97, 35.15], [3.83, 6.98, 33.51], [2.9, 8.53, 33.5], [2.03, 6.94, 31.96]], "largest_force_eV_per_A": 0.082}, "notes_on_the_results": {"warnings": ["Alone, the slab of Si₃Ge has states deep in its gap, as a face that isn't fully reconstructed does. Its bare levels, the dipole and the work may therefore be far from a real surface's, and so may the line-up where the crystals hardly bond.", "The crystals have begun to react or mix, and the values include that. These atoms have lost at least half of their shortest bonds to their own crystal, and are bonded to the other: 2 Si of Si₃Ge (from Ge to Ta), 1 Ge of Si₃Ge (from Si to Ta) and 1 Si of Si₃Ge (from Si to Ta)."]}, "run_times": ["structure search with the learned potential PET-MAD and D3 (224 atoms): 461 s on 16 vCPUs (AMD EPYC).", "r²SCAN+rVV10 potentials and edges of a bulk crystal in our DFT code (4 atoms): 4 s on 16 vCPUs (AMD EPYC).", "HSE06 band edges of a bulk crystal in our DFT code (4 atoms): 7 s on 16 vCPUs (AMD EPYC).", "r²SCAN+rVV10 relaxation of a slab in our DFT code, 3 runs (104 to 224 atoms): 153 to 2,594 s each on 16 vCPUs (AMD EPYC, Intel Xeon).", "r²SCAN+rVV10 single point of a slab in our DFT code, 3 runs (104 to 224 atoms): 100 to 359 s each on 16 vCPUs (Intel Xeon)."]}